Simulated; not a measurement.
{"formula": "Sr2Pd3Ag", "space_group": "R-3m", "property": "Bader charges", "method": {"name": "r²SCAN, with Bader's analysis of the density", "program": "our DFT code", "known_error": "In our tests on over 100 crystals, our DFT code's and VASP's mean charges of an element differed by 0.01 e in the median, and by about 0.3 e at most, in perchlorates, where our DFT code's match a calculation with all the electrons."}, "notes": ["A Bader charge is not an oxidation state: in a salt it's usually smaller, and in an alloy it also counts how the atoms share the space.", "Our own script averages the atoms' charges, and gives any maximum of the density on a bond between two like atoms of a non-metal or metalloid to those atoms.", "Electrons between the atoms, as in an electride, count as an atom's unless the density has a maximum there."], "structure": {"cell": {"a": 5.684, "c": 13.494}, "sites": [["Sr", "6c", 0, 0, 0.3755], ["Pd", "9d", 0.5, 0, 0.5], ["Ag", "3a", 0, 0, 0]], "relaxed_in": "r²SCAN", "starting_structure": "a guess, made by putting other elements into another crystal's structure, and relaxing or resizing it with learned potentials"}, "values": {"mean_charges_e": {"Sr": 1.31, "Pd": -0.74, "Ag": -0.4}, "mean_basin_volumes_Å3": {"Sr": 18.4, "Pd": 22.7, "Ag": 21.1}}, "ground_state": {"method": "r²SCAN", "program": "our DFT code", "energy_above_hull_meV_per_atom": 1, "magnetic_order": "none"}, "run_times": {"this_property": ["Our DFT code, r²SCAN single point with Bader charges (6 atoms, 9×9×9 k-mesh): 18 s on 4 vCPUs (AMD EPYC)."]}}